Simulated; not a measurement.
{"material": "Aea2 Si₂CN₄(100) on Pbcm PbO(100)", "family": "junctions of semiconductors and insulators", "design": {"substrate": "PbO", "film": "Si2CN4", "fit": 1}, "method": "One abrupt interface between two stoichiometric slabs in vacuum, at 0 K, with the film strained to the substrate. Indices are on the axes of each space group's standard setting. Each crystal was relaxed beforehand in r²SCAN+rVV10 in VASP. The learned potential PET-MAD ranked its faces and endings, and with D3 chose the arrangement, and but for magnetic metals and some other magnets set the film's thinning and inner displacements and each slab's far face, which DFT holds as they are. r²SCAN+rVV10 in our DFT code (PAW, 480 eV, dipole correction) relaxed up to 6 Å on each side of the interface, and the same atoms of each slab alone, for up to three pairs of endings. The values are those of the pair with the highest work of separation less the cost of its two cuts, which is the potential's less what the bare slabs gain in DFT. Band edges are those of the unstrained bulk crystals in HSE06, plus any spin–orbit shift from r²SCAN in VASP, lined up by the atoms' potentials in each slab's middle, and followed to the interface along any field there.", "check_against_measurements": {"summary": "The valence offsets were compared with published measurements on 103 pairs, whatever face was measured, and the conduction offsets on 40, many of them derived from measured gaps. They were 0.91 and 0.93 eV off (root mean square). Half of the valence offsets were within 0.38 eV, but 19 missed by over 1 eV, and the worst by 3.9 eV. Sorted afterwards, those with a face that is said to be made neutral by a partly filled plane, or with a warning of a field, did no better than predicting no change, and those with a gap of over 6 eV were about 1.2 eV off. The work and the dipole are unchecked. About a fifth of the library was added after this comparison: most of its magnets, ordered alloys and semimetals, every crystal of over 24 atoms, and those with Pr, Nd or a noble gas.", "properties": {"valence offset": {"bar": "missed, with a mean error in a change of 0.92 eV, against a bar of 0.35 and 1.76 for predicting no change", "least_change_taken_as_resolved": "0.95 eV"}, "conduction offset": {"bar": "missed, with a mean error in a change of 0.70 eV, against a bar of 0.35 and 1.42 for predicting no change", "least_change_taken_as_resolved": "0.95 eV"}}}, "known_limit": "Our DFT code often warns that a k-mesh, which is shifted off Γ, lacks the crystal's symmetry. For 107 bulk crystals with that warning, the HSE06 gaps were within 0.1 eV of VASP's. Its effect on the slabs is untested.", "warnings": ["Nothing tests how far the two crystals would react in time, or whether this interface could be grown. Other faces, endings or oxygen contents can give very different values."], "substrate": {"formula": "PbO", "space_group": "Pbcm", "lattice_lengths_A": [5.915, 5.502, 4.724], "face": "(100)", "cells_in_the_ending": 1, "outer_planes_before_relaxing": "Pb₂, O₂ at 0.6 Å, O₂ at 2.2 Å, Pb₂ at 2.7 Å", "on_the_relaxed_bare_face": "each element's outermost atom lies at a depth of 0.0 Å for Pb and 0.6 Å for O", "hse06_gap_eV": 2.9, "r2scan_rvv10_gap_without_spin_orbit_coupling_eV": 2.45, "spin_orbit_coupling_included": true, "bare_ionisation_energy_eV": 5.44, "bare_electron_affinity_eV": 2.55}, "film": {"formula": "Si2CN4", "space_group": "Aea2", "lattice_lengths_A": [5.447, 13.937, 4.835], "face": "(100)", "cells_in_the_ending": 1, "outer_planes_before_relaxing": "SiN, CN₂ at 0.7 Å, SiN at 1.3 Å, SiN at 2.8 Å", "on_the_relaxed_bare_face": "each element's outermost atom lies at a depth of 0.0 Å for N, 0.3 Å for C and 0.4 Å for Si", "note": "The lattice lengths are the unstrained crystal's, and the bare levels the strained film's.", "hse06_gap_eV": 5.77, "r2scan_rvv10_gap_without_spin_orbit_coupling_eV": 4.9, "spin_orbit_coupling_included": false, "bare_ionisation_energy_eV": 7.72, "bare_electron_affinity_eV": 1.95}, "fit": "3 cells of Si₂CN₄(100) on 4 of PbO(100), with [011] along [01-1], in 104.0 Å² and 275 atoms; the film is strained by +4.9% and −2.0% in the plane and +0.2% along its normal", "values": {"valence_offset_eV": -1.62, "conduction_offset_eV": 1.25, "work_of_separation_J_per_m2": 0.27, "shortest_distance_across_A": 2.98, "interface_dipole_eV": 0.65, "alignment": "straddling (type I), with the lower conduction edge in PbO and the higher valence edge in PbO"}, "standard_errors": {}, "definitions": {"valence_offset_eV": "The film's valence edge less the substrate's.", "conduction_offset_eV": "The film's conduction edge less the substrate's.", "work_of_separation_J_per_m2": "The energy to part the interface into two relaxed slabs, with the film still strained.", "shortest_distance_across_A": "The shortest distance between an atom of the substrate and one of the film.", "interface_dipole_eV": "How far joining raises the film's levels against the substrate's, from where a common vacuum level puts them."}, "search": ["the learned potential PET-MAD, with D3's dispersion, relaxed 32 placings, and has a work of separation of 0.38 J/m² for this one", "PbO ends, before relaxing and in one cell of its face, in Pb₂, O₂ at 0.6 Å, O₂ at 2.2 Å, Pb₂ at 2.7 Å", "Si₂CN₄ ends, before relaxing and in one cell of its face, in SiN, CN₂ at 0.7 Å, SiN at 1.3 Å, SiN at 2.8 Å"], "other_endings": [], "bonding": "shortest distance across 2.98 Å (Si–Pb, the film's atom first); contacts within 1.17 times their covalent radii and 0.7 Å of both atoms' shortest: Si–Pb 1.0 per nm² at 2.98 Å", "structure": {"cell_A": [[4.724, 5.502, 0.0], [-9.448, 11.004, 0.0], [0.0, 0.0, 56.0]], "symbols": "Pb Pb O O O O Pb Pb Pb Pb O O O O Pb Pb Pb Pb O O O O Pb Pb Pb Pb O O O O Pb Pb Pb Pb O O O O Pb Pb Pb Pb O O O O Pb Pb Pb Pb O O O O Pb Pb Pb Pb O O O O Pb Pb Pb Pb O O O O Pb Pb Pb Pb O O O O Pb Pb Pb Pb O O O O Pb Pb Pb Pb O O O O Pb Pb Pb Pb O O O O Pb Pb Pb Pb O O O O Pb Pb Pb Pb O O O O Pb Pb Pb Pb O O O O Pb Pb N Si N C N Si N N Si N C N Si N N Si N C N Si N N Si N C N Si N N Si N C N Si N N Si N C N Si N N Si N C N Si N N Si N C N Si N N Si N C N Si N N Si N C N Si N N Si N C N Si N N Si N C N Si N N Si N C N Si N N Si N C N Si N N Si N C N Si N N Si N C N Si N N Si N C N Si N N Si N C N Si N N Si N C N Si N N Si N C N Si N N Si N C N Si N", "substrate_atoms": 128, "positions_from_the_learned_potential_A": [[-1.17, 8.29, 7.59], [-3.53, 10.92, 7.58], [-1.17, 10.48, 8.15], [-3.53, 8.73, 8.15], [-3.53, 5.99, 9.74], [-1.17, 7.73, 9.74], [-3.53, 8.17, 10.31], [-1.17, 5.54, 10.3], [-1.18, 8.31, 13.52], [-3.54, 10.95, 13.52], [-1.18, 10.5, 14.09], [-3.54, 8.76, 14.09], [-3.54, 6.01, 15.68], [-1.18, 7.75, 15.68], [-3.54, 8.2, 16.25], [-1.18, 5.56, 16.25], [-1.18, 8.31, 19.43], [-3.54, 10.95, 19.43], [-1.18, 10.5, 20.0], [-3.54, 8.76, 20.0], [-3.54, 6.01, 21.59], [-1.18, 7.75, 21.59], [-3.54, 8.2, 22.16], [-1.18, 5.56, 22.16], [-1.21, 8.18, 25.43], [-3.56, 10.83, 25.35], [-1.2, 10.37, 25.89], [-3.55, 8.65, 25.95], [-3.58, 5.89, 27.58], [-1.19, 7.65, 27.58], [-3.63, 8.08, 28.12], [-1.21, 5.43, 28.16], [-5.89, 8.29, 7.59], [-8.25, 10.92, 7.58], [-5.89, 10.48, 8.15], [-3.53, 14.24, 8.15], [-3.53, 11.49, 9.74], [-5.89, 7.73, 9.74], [-3.53, 13.67, 10.31], [-1.17, 11.04, 10.3], [-5.9, 8.31, 13.52], [-8.27, 10.95, 13.52], [-5.9, 10.5, 14.09], [-3.54, 14.26, 14.09], [-3.54, 11.51, 15.68], [-5.9, 7.75, 15.68], [-3.54, 13.7, 16.25], [-1.18, 11.06, 16.25], [-5.9, 8.31, 19.43], [-8.27, 10.95, 19.43], [-5.9, 10.5, 20.0], [-3.54, 14.26, 20.0], [-3.54, 11.51, 21.59], [-5.9, 7.75, 21.59], [-3.54, 13.7, 22.16], [-1.18, 11.06, 22.16], [-5.93, 8.2, 25.36], [-8.26, 10.87, 25.36], [-5.92, 10.38, 25.89], [-3.56, 14.18, 25.87], [-3.58, 11.45, 27.49], [-5.93, 7.63, 27.51], [-3.59, 13.64, 28.04], [-1.25, 10.93, 28.1], [-5.89, 13.79, 7.59], [1.19, 5.42, 7.58], [3.56, 4.98, 8.15], [1.19, 3.23, 8.15], [-8.26, 11.49, 9.74], [-5.89, 13.23, 9.74], [1.2, 2.67, 10.31], [-5.89, 11.04, 10.3], [-5.9, 13.81, 13.52], [1.18, 5.44, 13.52], [3.54, 5.0, 14.09], [1.18, 3.25, 14.09], [-8.27, 11.51, 15.68], [-5.9, 13.25, 15.68], [1.18, 2.69, 16.25], [-5.9, 11.06, 16.25], [-5.9, 13.81, 19.43], [1.18, 5.44, 19.43], [3.54, 5.0, 20.0], [1.18, 3.25, 20.0], [-8.27, 11.51, 21.59], [-5.9, 13.25, 21.59], [1.18, 2.69, 22.16], [-5.9, 11.06, 22.16], [-5.94, 13.75, 25.36], [1.14, 5.38, 25.44], [3.55, 4.92, 25.93], [1.18, 3.19, 26.01], [-8.25, 11.42, 27.51], [-5.92, 13.16, 27.49], [1.21, 2.57, 28.13], [-5.88, 10.96, 28.08], [-1.17, 2.79, 7.59], [-3.53, 5.42, 7.58], [-1.17, 4.98, 8.15], [1.19, 8.73, 8.15], [1.19, 5.99, 9.74], [-1.17, 2.22, 9.74], [1.2, 8.17, 10.31], [3.56, 5.54, 10.3], [-1.18, 2.81, 13.52], [-3.54, 5.44, 13.52], [-1.18, 5.0, 14.09], [1.18, 8.76, 14.09], [1.18, 6.01, 15.68], [-1.18, 2.25, 15.68], [1.18, 8.2, 16.25], [3.54, 5.56, 16.25], [-1.18, 2.81, 19.43], [-3.54, 5.44, 19.43], [-1.18, 5.0, 20.0], [1.18, 8.76, 20.0], [1.18, 6.01, 21.59], [-1.18, 2.25, 21.59], [1.18, 8.2, 22.16], [3.54, 5.56, 22.16], [-1.2, 2.71, 25.44], [-3.57, 5.32, 25.42], [-1.18, 4.89, 25.97], [1.19, 8.65, 26.01], [1.2, 5.92, 27.6], [-1.14, 2.17, 27.59], [1.13, 8.09, 28.17], [3.56, 5.47, 28.1], [-3.51, 10.09, 48.42], [-2.18, 9.27, 48.03], [-1.99, 7.63, 48.25], [-2.64, 6.59, 48.16], [-3.19, 12.88, 48.08], [-3.85, 11.41, 47.47], [-0.84, 9.95, 47.21], [-3.11, 11.16, 45.87], [-1.38, 10.87, 45.8], [-5.28, 6.85, 45.72], [-5.0, 7.95, 45.31], [-4.68, 9.04, 44.92], [-4.19, 10.65, 44.62], [-0.9, 9.83, 44.48], [-3.28, 10.72, 43.15], [-1.81, 9.78, 43.01], [-2.28, 8.21, 42.65], [-2.6, 7.07, 42.45], [-2.86, 13.25, 42.25], [-3.72, 11.85, 41.91], [-0.72, 10.3, 41.76], [-3.08, 11.22, 40.42], [-1.36, 10.93, 40.28], [-5.22, 6.83, 39.93], [-4.96, 7.99, 39.73], [-4.64, 9.13, 39.54], [-4.18, 10.7, 39.17], [-0.92, 9.81, 39.03], [-3.28, 10.72, 37.7], [-1.81, 9.78, 37.55], [-2.28, 8.21, 37.19], [-2.6, 7.07, 36.99], [-2.86, 13.25, 36.8], [-3.72, 11.85, 36.45], [-0.72, 10.3, 36.31], [-3.09, 11.17, 34.97], [-1.36, 10.95, 34.84], [-5.33, 6.94, 34.49], [-4.96, 8.02, 34.11], [-4.54, 9.07, 33.68], [-4.15, 10.72, 33.67], [-0.9, 9.84, 33.59], [-3.12, 11.04, 32.24], [-1.58, 10.21, 32.02], [-1.98, 8.67, 31.31], [-2.23, 7.51, 31.31], [-2.45, 13.58, 31.34], [-3.67, 12.46, 31.49], [-0.43, 11.03, 31.12], [-8.23, 11.92, 48.42], [-6.9, 11.1, 48.03], [-6.72, 9.46, 48.25], [-2.64, 13.93, 48.16], [1.53, 3.71, 48.08], [0.87, 2.24, 47.47], [-5.57, 11.78, 47.21], [1.61, 1.98, 45.87], [-6.11, 12.7, 45.8], [-5.28, 14.18, 45.72], [-5.0, 15.29, 45.31], [-4.68, 16.38, 44.92], [0.53, 1.48, 44.62], [-5.62, 11.67, 44.48], [-8.0, 12.56, 43.15], [-6.54, 11.62, 43.01], [-7.0, 10.04, 42.65], [-7.32, 8.91, 42.45], [1.86, 4.08, 42.25], [1.0, 2.68, 41.91], [-5.44, 12.14, 41.76], [1.64, 2.05, 40.42], [-6.08, 12.77, 40.28], [-5.22, 14.17, 39.93], [-4.96, 15.33, 39.73], [-9.36, 10.96, 39.54], [0.55, 1.53, 39.17], [-5.64, 11.64, 39.03], [-8.0, 12.56, 37.7], [-6.54, 11.62, 37.55], [-7.0, 10.04, 37.19], [-7.32, 8.91, 36.99], [1.86, 4.08, 36.8], [1.0, 2.68, 36.45], [-5.44, 12.14, 36.31], [1.64, 2.01, 34.96], [-6.07, 12.8, 34.84], [-5.32, 14.29, 34.49], [-4.95, 15.37, 34.11], [-9.25, 10.92, 33.68], [0.58, 1.57, 33.65], [-5.61, 11.69, 33.57], [1.6, 1.9, 32.22], [-6.34, 12.01, 32.0], [-6.84, 10.47, 31.38], [-7.05, 9.3, 31.38], [2.29, 4.46, 31.32], [1.08, 3.31, 31.4], [-5.19, 12.72, 31.01], [1.21, 8.26, 48.42], [2.54, 7.44, 48.03], [2.73, 5.79, 48.25], [2.08, 4.76, 48.16], [-3.19, 5.54, 48.08], [0.87, 9.58, 47.47], [-0.84, 2.61, 47.21], [-3.11, 3.82, 45.87], [-1.38, 3.53, 45.8], [-0.55, 5.01, 45.72], [-0.28, 6.12, 45.31], [0.04, 7.21, 44.92], [0.53, 8.82, 44.62], [-0.9, 2.49, 44.48], [1.45, 8.89, 43.15], [-1.81, 2.45, 43.01], [2.45, 6.38, 42.65], [2.12, 5.24, 42.45], [-2.86, 5.91, 42.25], [-3.72, 4.51, 41.91], [-0.72, 2.97, 41.76], [-3.08, 3.88, 40.42], [-1.36, 3.6, 40.28], [-0.5, 5.0, 39.93], [-0.24, 6.16, 39.73], [0.08, 7.29, 39.54], [0.55, 8.87, 39.17], [-0.92, 2.47, 39.03], [1.45, 8.89, 37.7], [-1.81, 2.45, 37.55], [2.45, 6.38, 37.19], [2.12, 5.24, 36.99], [-2.86, 5.91, 36.8], [-3.72, 4.51, 36.45], [-0.72, 2.97, 36.31], [-3.09, 3.83, 34.97], [-1.35, 3.62, 34.84], [-0.61, 5.13, 34.49], [-0.22, 6.2, 34.1], [0.21, 7.24, 33.67], [0.58, 8.89, 33.67], [-0.9, 2.52, 33.58], [-3.12, 3.76, 32.25], [-1.6, 2.87, 32.01], [2.62, 6.85, 31.33], [2.41, 5.67, 31.35], [-2.39, 6.29, 31.24], [-3.62, 5.2, 31.49], [-0.46, 3.64, 31.07]], "relaxed_positions_A": [[-1.17, 8.29, 7.59], [-3.53, 10.92, 7.58], [-1.17, 10.48, 8.15], [-3.53, 8.73, 8.15], [-3.53, 5.99, 9.74], [-1.17, 7.73, 9.74], [-3.53, 8.17, 10.31], [-1.17, 5.54, 10.3], [-1.18, 8.31, 13.52], [-3.54, 10.95, 13.52], [-1.18, 10.5, 14.09], [-3.54, 8.76, 14.09], [-3.54, 6.01, 15.68], [-1.18, 7.75, 15.68], [-3.54, 8.2, 16.25], [-1.18, 5.56, 16.25], [-1.18, 8.31, 19.43], [-3.54, 10.95, 19.43], [-1.18, 10.5, 20.0], [-3.54, 8.76, 20.0], [-3.54, 6.01, 21.59], [-1.18, 7.75, 21.59], [-3.54, 8.2, 22.16], [-1.18, 5.56, 22.16], [-1.19, 8.19, 25.43], [-3.54, 10.82, 25.31], [-1.17, 10.38, 25.88], [-3.53, 8.65, 25.95], [-3.56, 5.89, 27.58], [-1.16, 7.68, 27.6], [-3.61, 8.07, 28.11], [-1.18, 5.46, 28.17], [-5.89, 8.29, 7.59], [-8.25, 10.92, 7.58], [-5.89, 10.48, 8.15], [-3.53, 14.24, 8.15], [-3.53, 11.49, 9.74], [-5.89, 7.73, 9.74], [-3.53, 13.67, 10.31], [-1.17, 11.04, 10.3], [-5.9, 8.31, 13.52], [-8.27, 10.95, 13.52], [-5.9, 10.5, 14.09], [-3.54, 14.26, 14.09], [-3.54, 11.51, 15.68], [-5.9, 7.75, 15.68], [-3.54, 13.7, 16.25], [-1.18, 11.06, 16.25], [-5.9, 8.31, 19.43], [-8.27, 10.95, 19.43], [-5.9, 10.5, 20.0], [-3.54, 14.26, 20.0], [-3.54, 11.51, 21.59], [-5.9, 7.75, 21.59], [-3.54, 13.7, 22.16], [-1.18, 11.06, 22.16], [-5.9, 8.22, 25.33], [-8.25, 10.89, 25.38], [-5.9, 10.4, 25.89], [-3.56, 14.2, 25.88], [-3.57, 11.47, 27.45], [-5.91, 7.65, 27.48], [-3.55, 13.65, 28.03], [-1.25, 10.94, 28.06], [-5.89, 13.79, 7.59], [1.19, 5.42, 7.58], [3.56, 4.98, 8.15], [1.19, 3.23, 8.15], [-8.26, 11.49, 9.74], [-5.89, 13.23, 9.74], [1.2, 2.67, 10.31], [-5.89, 11.04, 10.3], [-5.9, 13.81, 13.52], [1.18, 5.44, 13.52], [3.54, 5.0, 14.09], [1.18, 3.25, 14.09], [-8.27, 11.51, 15.68], [-5.9, 13.25, 15.68], [1.18, 2.69, 16.25], [-5.9, 11.06, 16.25], [-5.9, 13.81, 19.43], [1.18, 5.44, 19.43], [3.54, 5.0, 20.0], [1.18, 3.25, 20.0], [-8.27, 11.51, 21.59], [-5.9, 13.25, 21.59], [1.18, 2.69, 22.16], [-5.9, 11.06, 22.16], [-5.92, 13.79, 25.39], [1.19, 5.4, 25.49], [3.57, 4.95, 26.0], [1.21, 3.22, 26.14], [-8.22, 11.42, 27.56], [-5.92, 13.17, 27.53], [1.27, 2.51, 28.19], [-5.82, 10.95, 28.08], [-1.17, 2.79, 7.59], [-3.53, 5.42, 7.58], [-1.17, 4.98, 8.15], [1.19, 8.73, 8.15], [1.19, 5.99, 9.74], [-1.17, 2.22, 9.74], [1.2, 8.17, 10.31], [3.56, 5.54, 10.3], [-1.18, 2.81, 13.52], [-3.54, 5.44, 13.52], [-1.18, 5.0, 14.09], [1.18, 8.76, 14.09], [1.18, 6.01, 15.68], [-1.18, 2.25, 15.68], [1.18, 8.2, 16.25], [3.54, 5.56, 16.25], [-1.18, 2.81, 19.43], [-3.54, 5.44, 19.43], [-1.18, 5.0, 20.0], [1.18, 8.76, 20.0], [1.18, 6.01, 21.59], [-1.18, 2.25, 21.59], [1.18, 8.2, 22.16], [3.54, 5.56, 22.16], [-1.15, 2.74, 25.5], [-3.54, 5.32, 25.42], [-1.15, 4.92, 26.01], [1.23, 8.64, 26.04], [1.24, 5.95, 27.64], [-1.07, 2.2, 27.66], [1.15, 8.13, 28.2], [3.58, 5.5, 28.17], [-3.53, 10.09, 48.37], [-2.2, 9.27, 47.98], [-2.01, 7.63, 48.21], [-2.66, 6.6, 48.11], [-3.21, 12.88, 48.04], [-3.87, 11.42, 47.42], [-0.86, 9.95, 47.16], [-3.13, 11.16, 45.83], [-1.4, 10.87, 45.75], [-5.3, 6.85, 45.67], [-5.02, 7.96, 45.26], [-4.7, 9.05, 44.87], [-4.21, 10.66, 44.57], [-0.92, 9.84, 44.43], [-3.3, 10.73, 43.11], [-1.83, 9.79, 42.96], [-2.29, 8.21, 42.6], [-2.62, 7.08, 42.4], [-2.88, 13.25, 42.21], [-3.74, 11.85, 41.86], [-0.73, 10.31, 41.72], [-3.1, 11.22, 40.37], [-1.38, 10.94, 40.23], [-5.24, 6.84, 39.88], [-4.98, 8.0, 39.69], [-4.66, 9.13, 39.49], [-4.2, 10.7, 39.13], [-0.94, 9.81, 38.98], [-3.3, 10.73, 37.65], [-1.83, 9.79, 37.5], [-2.29, 8.21, 37.14], [-2.62, 7.08, 36.95], [-2.88, 13.25, 36.75], [-3.74, 11.85, 36.4], [-0.73, 10.31, 36.26], [-3.11, 11.17, 34.93], [-1.37, 10.96, 34.79], [-5.35, 6.96, 34.48], [-4.98, 8.04, 34.09], [-4.56, 9.09, 33.66], [-4.16, 10.74, 33.61], [-0.91, 9.85, 33.55], [-3.14, 11.04, 32.21], [-1.59, 10.2, 31.97], [-2.0, 8.67, 31.28], [-2.24, 7.5, 31.28], [-2.44, 13.57, 31.33], [-3.67, 12.45, 31.41], [-0.44, 11.0, 31.07], [-8.25, 11.93, 48.37], [-6.92, 11.11, 47.98], [-6.74, 9.47, 48.21], [-2.66, 13.93, 48.11], [1.51, 3.71, 48.04], [0.85, 2.25, 47.42], [-5.58, 11.79, 47.16], [1.59, 1.99, 45.83], [-6.12, 12.71, 45.75], [-5.3, 14.19, 45.67], [-5.02, 15.29, 45.26], [-4.7, 16.38, 44.87], [0.51, 1.49, 44.57], [-5.64, 11.67, 44.43], [-8.02, 12.56, 43.11], [-6.56, 11.62, 42.96], [-7.02, 10.05, 42.6], [-7.34, 8.91, 42.4], [1.85, 4.08, 42.21], [0.99, 2.68, 41.86], [-5.46, 12.14, 41.72], [1.62, 2.05, 40.37], [-6.1, 12.77, 40.23], [-5.24, 14.17, 39.88], [-4.98, 15.33, 39.69], [-9.38, 10.97, 39.49], [0.53, 1.53, 39.13], [-5.66, 11.65, 38.98], [-8.02, 12.56, 37.65], [-6.56, 11.62, 37.5], [-7.02, 10.05, 37.14], [-7.34, 8.91, 36.95], [1.85, 4.08, 36.75], [0.99, 2.68, 36.4], [-5.46, 12.14, 36.26], [1.62, 2.03, 34.91], [-6.08, 12.82, 34.78], [-5.31, 14.32, 34.49], [-4.94, 15.39, 34.08], [-9.24, 10.94, 33.66], [0.58, 1.6, 33.57], [-5.62, 11.72, 33.52], [1.58, 1.88, 32.13], [-6.36, 12.01, 31.94], [-6.82, 10.46, 31.34], [-7.03, 9.29, 31.35], [2.17, 4.42, 31.19], [1.04, 3.18, 31.09], [-5.2, 12.7, 30.95], [1.2, 8.26, 48.37], [2.53, 7.44, 47.98], [2.71, 5.8, 48.21], [2.06, 4.76, 48.11], [-3.21, 5.55, 48.04], [0.85, 9.58, 47.42], [-0.86, 2.62, 47.16], [-3.13, 3.82, 45.83], [-1.4, 3.53, 45.75], [-0.57, 5.02, 45.67], [-0.3, 6.12, 45.26], [0.03, 7.21, 44.87], [0.51, 8.82, 44.57], [-0.92, 2.5, 44.43], [1.43, 8.89, 43.11], [-1.83, 2.45, 42.96], [2.43, 6.38, 42.6], [2.11, 5.24, 42.4], [-2.88, 5.92, 42.21], [-3.74, 4.51, 41.86], [-0.73, 2.97, 41.72], [-3.1, 3.89, 40.37], [-1.38, 3.6, 40.23], [-0.52, 5.0, 39.88], [-0.26, 6.16, 39.69], [0.07, 7.3, 39.49], [0.53, 8.87, 39.13], [-0.94, 2.48, 38.98], [1.43, 8.89, 37.65], [-1.83, 2.45, 37.5], [2.43, 6.38, 37.14], [2.11, 5.24, 36.95], [-2.88, 5.92, 36.75], [-3.74, 4.51, 36.4], [-0.73, 2.97, 36.26], [-3.11, 3.84, 34.94], [-1.36, 3.62, 34.78], [-0.63, 5.14, 34.49], [-0.24, 6.2, 34.08], [0.18, 7.25, 33.66], [0.57, 8.9, 33.62], [-0.91, 2.53, 33.53], [-3.14, 3.75, 32.22], [-1.65, 2.81, 31.95], [2.51, 6.8, 31.36], [2.31, 5.62, 31.3], [-2.41, 6.29, 31.21], [-3.63, 5.17, 31.42], [-0.55, 3.52, 30.95]], "largest_force_eV_per_A": 0.066}, "run_times": ["structure search with the learned potential PET-MAD and D3 (275 atoms): 941 s on 16 vCPUs (AMD EPYC).", "r²SCAN+rVV10 potentials and edges of a bulk crystal in our DFT code, 2 runs (8 to 14 atoms): 3 to 5 s each on 16 vCPUs (AMD EPYC).", "HSE06 band edges of a bulk crystal in our DFT code, 2 runs (8 to 14 atoms): 5 to 16 s each on 16 vCPUs (AMD EPYC).", "r²SCAN+rVV10 relaxation of a slab in our DFT code, 3 runs (128 to 275 atoms): 113 to 1,174 s each on 16 vCPUs (Intel Xeon).", "r²SCAN+rVV10 single point of a slab in our DFT code (275 atoms): 191 s on 60 vCPUs (Intel Xeon).", "r²SCAN+rVV10 single point of a slab in our DFT code, 2 runs (128 to 147 atoms): 87 to 161 s each on 16 vCPUs (Intel Xeon)."]}